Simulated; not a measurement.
{"reaction": "ScCp2Cl + HCOOH → Sc(HCOO)CpCl + CpH", "what": "Protolysis in the gas: the HCOO of HCOOH takes the place of Cp on Sc, and that leaves with its H.", "abbreviations": {"CpH": "cyclopentadiene, C5H6", "Cp": "cyclopentadienyl, C5H5", "HCOO": "formate"}, "about": "One reaction of two uncharged molecules in the gas. The first is a precursor for atomic layer or chemical vapour deposition, a fragment of one or the product of its earlier exchanges, and the other a co-reactant, etchant, by-product or radical that it may meet. Such reactions run where doses overlap, and are only analogues of those on a surface. The reaction was listed by rule, so the same pair may react faster in another way, and its molecules may never have been made. Each is taken as a monomer, though some, such as BH3 and many of Al's, dimerise. Formulas show which atoms are joined, and no multiple bonds.", "method": {"program": "PySCF 2.15.1, in Gaussian basis sets with density fitting. Elements beyond Kr have scalar-relativistic core potentials, and lighter ones no relativity.", "search": "The learned potential OrbMol-v2 searched each molecule's shapes, conformers and spins. It sought the path from random guesses with the bonds half made, and by drawing the free molecules together, and followed each saddle down on both sides. Isomers of one complex are taken to interconvert freely.", "structures": "The lowest few forms of each molecule and the lowest path's saddles were relaxed in ωB97X-D3(BJ), in def2-TZVP with def2-SVP on C and H. So were that path's intermediates, and the reactants' complex and the deepest one where the potential binds them by over 34 kJ/mol, in one whole spin. That functional also gave the harmonic vibrations (by finite differences), the dipoles, the Mayer bond orders and the Hirshfeld charges, whose free atoms are spherical, spin-restricted Hartree–Fock ones.", "energies": "Single points on those structures in def2-TZVPD, with no counterpoise correction. ωB97M-V is the main method, and each molecule has the spin that is lowest in it. Open shells are unrestricted, and so is a singlet saddle, pair's complex or molecule with a partly filled d shell, where ωB97X-D3(BJ) finds that lower. Those states were tested for stability only in that functional, from which the others start. The d⁰ molecules of Cr, Ru and Os were tested too, unless a doubt says otherwise, but are taken as open shells only where all four functionals prefer that by 8 kJ/mol or more, since exact exchange favours it. Other singlet molecules are restricted and untested. r²SCAN has no exact exchange, and usually puts barriers too low. Spin–orbit coupling is left out, but for the levels of free O, OH and halogen atoms, which are from separate first-order PBE0 runs in our DFT code.", "thermal_terms": "Ideal gases at 1 bar, of rigid rotors with unscaled harmonic vibrations, each in one conformer. The entropy of modes under about 100 cm⁻¹ is damped by Grimme's formula. All the methods share these terms.", "rates": "Transition-state theory from the free reactants over each saddle, with Eckart's tunnelling. That is in series with their meeting, as hard spheres 5 Å across, and with the products' parting, by detailed balance with such a meeting (or for a single product, with its falling apart at kT/h). They're forward rates, in the limit of high pressure, with any complex in a steady state. An error of 10 kJ/mol changes one eightfold at 300 °C. The shared entropies' error can be tenfold too, and isn't in the spread."}, "known_errors": ["Against measurements on small molecules, ωB97M-V missed three of our five marks. Its reaction enthalpies are off by 7 kJ/mol on average (8%) in 27 cases with no transition metal, which passed, and by 20 (24%) in 14 with one, which missed. Its 16 rates of abstraction are off threefold on average, which passed. Its 12 other rates are off twentyfold, and their changes between like cases by 106%, which missed. The worst are its only two of transition metals: Ti(NMe2)4 with NH3 is ten million times too slow, for no known reason, and Fe(CO)4 with H2, which changes spin, 20,000 times too fast. Its 20 activation energies are off by 7 kJ/mol (42%), which missed. In that order CCSD(T), which lacks that Ti case, is off by 6%, 16%, elevenfold, eightfold and 21%. Four more cases have no calculated rate. Nearly all the rates are of silanes and germanes, and none is of Mo, W, Ru, Rh or Ir, nor of an exchange between centres, a silylation, an addition to an oxo or a transfer of O.", "In 47 random cases with a rate, most of them small, a separate search from other random starts gave one over ten times higher in 1 (2%), by 300,000 times, and over ten times lower in 2.", "DFT refines only the potential's lowest saddle for a stage, unless that fails. "], "molecules": {"ScCp2Cl": {"spin": "singlet", "reacting_bonds": ["Sc–C 2.44 Å, order 0.37; summed over that group's 5 donor atoms, 1.82"], "charges_e": ["Sc +0.44"], "dipole_D": 3.62, "symmetry_number": 1}, "HCOOH": {"spin": "singlet", "reacting_bonds": ["H–O 0.97 Å, order 0.95"], "dipole_D": 1.52, "symmetry_number": 1}, "Sc(HCOO)CpCl": {"spin": "singlet", "reacting_bonds": ["Sc–O 2.13 Å, order 0.52; summed over that group's 2 donor atoms, 1.04"], "charges_e": ["Sc +0.53"], "dipole_D": 3.24, "symmetry_number": 1}, "CpH": {"spin": "singlet", "reacting_bonds": ["H–C 1.11 Å, order 0.92"], "dipole_D": 0.49, "symmetry_number": 2}}, "reaction_enthalpy_at_298_K_kJ_mol": {"ωB97M-V": -40.3, "PW6B95-D3(BJ)": -30.8, "PBE0-D3(BJ)": -34.4, "r²SCAN-D4": -43.4, "range": "12.6 kJ/mol, 34% of their mean size", "signs": "agree"}, "of_which_zero_point_kJ_mol": -4.3, "reaction_entropy_at_298_K_J_mol_K": 9.3, "ωB97M-V_reaction_free_energy_at_1_bar_kJ_mol": {"100 °C": -43.7, "200 °C": -44.5, "300 °C": -45.3, "400 °C": -46.1}, "paths": [{"whole_spin": "singlet", "tries": 200, "path": "The lowest found. A lower one may exist.", "stages": [{"saddle_between": "the reactants' complex and the products' complex, by descents on the potential, whose saddle is like this one", "imaginary_mode_cm-1": "1166i", "enthalpy_over_the_free_reactants_at_298_K_kJ_mol": {"ωB97M-V": -14.1, "PW6B95-D3(BJ)": -16.2, "PBE0-D3(BJ)": -22.7, "r²SCAN-D4": -39.8, "range": "25.7 kJ/mol, 111% of their mean size", "signs": "agree"}, "of_which_zero_point_kJ_mol": -8.0, "entropy_at_298_K_J_mol_K": -191.2, "parting": ["Sc–C 2.54 Å, order 0.30; summed over that group's 5 donor atoms, 1.19", "H–O 1.32 Å, order 0.38"], "forming": ["Sc–O 2.11 Å, order 0.50; summed over that group's 2 donor atoms, 0.53", "H–C 1.33 Å, order 0.48"], "charge_on_the_first_reactants_atoms_e": 0.08, "structure_Å": "Sc 0.00 0.00 0.00; C 0.16 -2.21 -1.01; H -0.63 -2.92 -0.76; C 1.36 -2.02 -0.29; H 1.66 -2.56 0.61; C 2.08 -0.96 -0.90; H 3.04 -0.57 -0.57; C 1.32 -0.51 -2.01; H 1.61 0.28 -2.70; C 0.14 -1.28 -2.08; H -0.67 -1.16 -2.80; C 0.11 2.27 -1.14; H 0.01 2.23 -2.23; C -0.91 2.45 -0.23; H -1.97 2.57 -0.47; C -0.36 2.41 1.11; H -0.75 3.12 1.86; C 1.08 2.26 0.94; H 1.81 2.20 1.75; C 1.36 2.15 -0.40; H 2.34 2.00 -0.85; Cl -2.34 -0.37 0.00; O 0.30 -0.65 1.99; C -0.38 -0.27 2.98; H -0.32 -0.89 3.90; O -1.09 0.76 3.03; H -0.83 1.49 1.96"}], "lowest_complexes_found": [{"what": "the reactants' complex", "enthalpy_over_the_free_reactants_at_298_K_kJ_mol": {"ωB97M-V": -110.5, "PW6B95-D3(BJ)": -107.3, "PBE0-D3(BJ)": -109.4, "r²SCAN-D4": -114.8, "range": "7.5 kJ/mol, 7% of their mean size", "signs": "agree"}, "entropy_at_298_K_J_mol_K": -181.2, "parting": ["Sc–C 2.45 Å, order 0.39; summed over that group's 5 donor atoms, 1.86", "H–O 1.02 Å, order 0.81"], "forming": ["Sc–O 2.22 Å, order 0.32", "H–C 3.67 Å, order 0.00"], "other_bonds_between_the_two": ["Cl–H 1.94 Å, order 0.21"], "charge_on_the_first_reactants_atoms_e": -0.11}]}], "rates": {"°C": [100, 200, 300, 400], "log10_rate_constant_cm3_per_molecule_and_s": {"ωB97M-V": [-14.4, -14.7, -14.7, -14.8], "PW6B95-D3(BJ)": [-14.1, -14.4, -14.6, -14.6], "PBE0-D3(BJ)": [-13.2, -13.7, -14.0, -14.1], "r²SCAN-D4": [-10.9, -11.8, -12.4, -12.8], "range": [3.5, 2.9, 2.3, 2.0]}, "ωB97M-V_log10_chance_per_collision": [-5.0, -5.3, -5.4, -5.5], "ωB97M-V_limited_at_300_°C_by": "a saddle", "ωB97M-V_tunnelling_factor_at_the_highest_saddle": [1.0, 1.0, 1.0, 1.0]}, "doubts": ["Some of these results are doubtful; see the notes after them."], "notes_on_the_results": {"doubts": ["Its highest saddle lies below the free reactants in electronic energy, where transition-state theory overstates the rate. No barrier was sought on the way into the complex before it."]}, "run_times": ["search over shapes, conformers and spins, with the learned potential OrbMol-v2, 4 runs (5 to 22 atoms): 20 to 123 s each on 4 vCPUs (AMD EPYC).", "ωB97X-D3(BJ) relaxations and vibrations, and single points in four functionals, in PySCF, 2 runs (16 to 22 atoms): 1,543 to 3,565 s each on 8 vCPUs (AMD EPYC).", "ωB97X-D3(BJ) relaxations and vibrations, and single points in four functionals, in PySCF, 2 runs (5 to 11 atoms): 63 to 154 s each on 4 vCPUs (AMD EPYC).", "search for a reaction's path, with the learned potential OrbMol-v2, 2 runs (27 atoms): 1,114 to 2,053 s each on 16 vCPUs (AMD EPYC, Intel Xeon).", "ωB97X-D3(BJ) saddle search and vibrations, and single points in four functionals, in PySCF (27 atoms): 3,193 s on 16 vCPUs (AMD EPYC).", "ωB97X-D3(BJ) relaxation of a complex, its vibrations, and single points in four functionals, in PySCF (27 atoms): 4,707 s on 16 vCPUs (AMD EPYC)."]}